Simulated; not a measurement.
{"property": "nucleation of a metal on a surface: a small cluster, flat against heaped", "metal": "Ag", "atoms": 4, "substrate": "W(110)", "series": ["Ag clusters on W(110), by the number of atoms", "Clusters of 4 atoms on W(110), by the metal", "Clusters of 4 Ag atoms, by the substrate"], "slab": "The slab was cut from the bulk crystal, and its lowest 48 atoms are held. Its cell has 96 atoms.", "method": "Plane-wave PAW DFT, with a dipole correction, a 3×3 k-mesh and 0.15 eV of Gaussian smearing, from which the energies are extrapolated to none. r²SCAN+rVV10 (cutoff 450 eV) chose the structures. RPBE (420 eV) and PBEsol (420 eV) relaxed those again wherever they give a value, with no wider search. Each of these has its own lattice constant. In the DFT code each final energy had a search for lower electronic states with collinear spins, which doesn't try every magnetic order. There is no spin–orbit, zero-point or thermal term, and no vibrations were calculated. The free atom is in each method's lowest state, which needn't be the real atom's.", "search": "The learned potentials PET-MAD-S v1.6.0 and PET-OMat-S v1.0.0 (with D3) relaxed 200 random, grown and altered starts, and any that split or came within 4.3 Å of its periodic image was dropped. r²SCAN+rVV10 at 450 eV on a 2×2 k-mesh shifted off Γ began to relax 12 of their low structures, and went on with 5, of which 2 had the full settings. A potential also chose some of the relaxations' steps, but every structure here ends on DFT's own forces (at most 0.06 eV/Å, or 0.08 in the other relaxed methods).", "definitions": "A cluster is heaped if an atom sits on top of others, or stands over 1.2 Å above one and clearly further from the slab, so an upright one counts. Any other is called flat, and can be tilted, puckered or even three-dimensional. Either may be a saddle. One under which a bond of the slab has parted counts apart, as reacted. Reactions, alloying and defects weren't searched for. But for their difference, the energies are of the lower of flat and heaped, and a positive binding is a gain.", "known_errors": "This method missed our own marks against measurements. In r²SCAN+rVV10, dimers' binding on metals had a median error of 47% (0.09 eV; always guessing the measured median gives 34%), too strong in 6 of 14, with the right sign in 10 of 11 changes over 0.1 eV. Lone atoms' binding, nearly all on metals, had a median error of 26% (0.53 eV; always guessing the measured median gives 15%), too strong in 21 of 26, with the right sign in 48 of 62 changes over 0.1 eV. Whether the flat cluster of six is the lower gave the observed wetting in 50 of 59 pairs, and wrongly said 'wets' in 9 and 'does not wet' in 0, while guessing that metals alone are wetted gets 50. No nitride, silica or passivated face was among these. A search of twice the effort from another seed, on 25 random pairs of this sort, ended over 0.1 eV lower for 8 of 129 structures and as much higher for 1 (by at most 1.2 eV, or 11% of that one's binding against free atoms). It found 6 forms that the first hadn't, and missed 3. With a denser mesh (and a metal one layer thicker) or a wider sheet, the binding per atom of 12 clusters of four against free atoms moved by at most 0.09 eV (2%). Heaped less flat moved by at most 0.11 eV (10% of its mean size), but for one case whose new search missed the lowest heap, by 2.0 eV.", "energies_eV": {"heaped less flat, for the whole cluster (positive if flat is lower)": {"r²SCAN+rVV10": 1.0, "RPBE": 0.71, "PBEsol": 0.96}, "binding per atom, against lone adatoms": {"r²SCAN+rVV10": 0.1, "RPBE": 0.01, "PBEsol": 0.11}, "binding of the last atom, against a lone adatom": {"r²SCAN+rVV10": 0.17, "RPBE": 0.03, "PBEsol": 0.19}, "energy per atom over the bulk metal": {"r²SCAN+rVV10": -0.1, "RPBE": -0.31, "PBEsol": -0.14}, "binding per atom, against free atoms": {"r²SCAN+rVV10": 3.27, "RPBE": 2.32, "PBEsol": 3.23}, "binding against two clusters, of 2 and 2 atoms": {"r²SCAN+rVV10": 0.22, "RPBE": -0.01, "PBEsol": 0.26}}, "agreement_on_the_sign": {"heaped less flat, for the whole cluster (positive if flat is lower)": "all 3 methods agree", "binding per atom, against lone adatoms": "too close to tell, as a value is within 0.04 eV of zero"}, "structures_in_r²SCAN+rVV10": {"surface_cell_ang": [[10.95, -7.74], [7.3, 10.33]], "flat": {"shape": "planar", "raised_atoms": 0, "distances_between_neighbours_ang": [2.89, 2.9, 2.92, 3.0, 3.01], "each_atom's_nearest_in_the_slab_ang": ["W 2.73, W 2.82, W 3.06", "W 2.70, W 2.81", "W 2.73, W 2.82, W 3.02", "W 2.70, W 2.81"], "heights_over_the_clean_slab's_highest_atom_but_H_ang": [2.25, 2.24, 2.26, 2.23], "largest_move_of_a_slab_atom_but_H_ang": 0.05, "bader_charge_e": -0.76, "atoms'_Hirshfeld_moments_muB": [0.0, 0.0, 0.0, 0.0], "moment_of_the_cell_muB": 0.0, "work_function_eV": 4.4, "binding_within_the_cluster_lifted_off_and_frozen_eV": 4.45, "binding_of_that_frozen_cluster_to_the_slab_eV": 8.63, "distance_to_its_periodic_image_ang": 8.4, "atoms_from_its_middle_ang": ["Ag -0.64 1.32 0.01", "Ag 2.26 1.22 -0.01", "Ag 0.64 -1.31 0.01", "Ag -2.25 -1.23 -0.02"], "nearest_slab_atoms_ang": ["W 1.36 0.02 -2.26", "W -1.41 0.02 -2.26", "W -3.25 -2.59 -2.26", "W 3.20 2.63 -2.25", "W 0.46 2.64 -2.22", "W -0.50 -2.60 -2.22", "W 2.25 -2.57 -2.21", "W -2.30 2.61 -2.21", "W 4.09 0.02 -2.22", "W -4.14 0.01 -2.22"]}, "heaped": {"shape": "three-dimensional", "raised_atoms": 1, "distances_between_neighbours_ang": [2.72, 2.72, 2.73, 2.95, 2.96, 3.05], "each_atom's_nearest_in_the_slab_ang": ["W 2.73, W 2.80, W 3.07", "W 2.73, W 2.80, W 3.08", "W 2.77, W 2.77, W 2.99", "W 4.43"], "heights_over_the_clean_slab's_highest_atom_but_H_ang": [2.25, 2.25, 2.25, 4.36], "largest_move_of_a_slab_atom_but_H_ang": 0.05, "bader_charge_e": -0.59, "atoms'_Hirshfeld_moments_muB": [0.0, 0.0, 0.0, 0.0], "moment_of_the_cell_muB": 0.0, "work_function_eV": 4.45, "binding_within_the_cluster_lifted_off_and_frozen_eV": 4.09, "binding_of_that_frozen_cluster_to_the_slab_eV": 7.99, "distance_to_its_periodic_image_ang": 9.6, "atoms_from_its_middle_ang": ["Ag -0.20 -1.73 -0.53", "Ag 1.56 0.77 -0.53", "Ag -1.39 0.98 -0.52", "Ag 0.03 -0.02 1.58"], "nearest_slab_atoms_ang": ["W 0.61 -0.43 -2.79", "W -2.17 -0.46 -2.76", "W -0.28 2.20 -2.76", "W 2.45 2.18 -2.77", "W -1.24 -3.04 -2.77", "W -3.03 2.15 -2.73", "W 1.51 -3.01 -2.74", "W 3.34 -0.41 -2.74"]}}, "lone_adatom": {"binding_against_the_free_atom_eV": {"r²SCAN+rVV10": 3.17, "RPBE": 2.31, "PBEsol": 3.11}, "in_r²SCAN+rVV10": {"each_atom's_nearest_in_the_slab_ang": ["W 2.72, W 2.72, W 3.10, W 3.10"], "heights_over_the_clean_slab's_highest_atom_but_H_ang": [2.19], "largest_move_of_a_slab_atom_but_H_ang": 0.04, "bader_charge_e": -0.19, "atoms'_Hirshfeld_moments_muB": [0.0], "moment_of_the_cell_muB": 0.0, "work_function_eV": 4.72}}, "free_atom's_unpaired_electrons": {"r²SCAN+rVV10": 1.0, "RPBE": 1.0, "PBEsol": 1.0}, "bulk_metal_cohesive_energy_eV": {"r²SCAN+rVV10": 3.17, "RPBE": 2.02, "PBEsol": 3.09}, "clean_slab_in_r²SCAN+rVV10": {"work_function_eV": 4.98}, "other_runs": "Those of the lone adatom, the clean slab and the other references are in this pair's record of two atoms, and each smaller cluster's in its own.", "run_times": ["search for a cluster's structures on the learned potential PET-MAD-S v1.6.0 (100 atoms): 277 s on 8 vCPUs (AMD EPYC).", "search for a cluster's structures on the learned potential PET-OMat-S v1.0.0 (100 atoms): 158 s on 8 vCPUs (Intel Xeon).", "r²SCAN+rVV10 points of a first look at a cluster (first steps chosen on PET-MAD-S v1.6.0, corrected to them), in the DFT code, 5 runs (100 atoms): 196 to 427 s each on 8 vCPUs (AMD EPYC, Intel Xeon).", "r²SCAN+rVV10 points of a first look at a cluster (first steps chosen on PET-OMat-S v1.0.0, corrected to them), in the DFT code, 7 runs (100 atoms): 143 to 351 s each on 8 vCPUs (AMD EPYC, Intel Xeon).", "r²SCAN+rVV10 points that relax a cluster, with the search for lower states (first steps chosen on PET-OMat-S v1.0.0, corrected to them), in the DFT code, 2 runs (100 atoms): 608 to 653 s each on 32 vCPUs (AMD EPYC).", "RPBE points that relax a cluster, with the search for lower states (first steps chosen on PET-OMat-S v1.0.0, corrected to them), in the DFT code, 2 runs (100 atoms): 233 to 383 s each on 32 vCPUs (AMD EPYC, Intel Xeon).", "PBEsol points that relax a cluster, with the search for lower states (first steps chosen on PET-OMat-S v1.0.0, corrected to them), in the DFT code, 2 runs (100 atoms): 152 to 164 s each on 32 vCPUs (AMD EPYC).", "r²SCAN+rVV10 single points of a cluster lifted off its slab, with the search for lower states, in the DFT code, 2 runs (4 atoms): 35 to 162 s each on 8 vCPUs (AMD EPYC)."]}